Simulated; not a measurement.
{"series": "Wet etching by HF₂⁻, with 3 further water molecules: Si(OH)₃ bound to an organic group", "what_changes": "the group that leaves", "about": "These values are gathered from the members' own records, and the series may have further members that aren't given here. A pair of members is compared in the methods that have both. The methods disagree on it if two put it in opposite orders, each by more than any stated margin, and it's otherwise too close to tell if one is within that margin. Signs are counted likewise. A percentage is null where the mean size is within the margin. Agreement between methods doesn't show that they're right.", "quantities": [{"quantity": "the free-energy barrier at 25 °C, in kJ/mol, as the largest rise from the separate reactants, their complex or an intermediate", "methods_and_checks": ["Each cluster is a free molecule, whose name gives the bond that breaks after a dash, or as atoms 1 and 2 of its SMILES, and one step's rate isn't a film's etch rate. The functionals' values are def2-TZVPD single points by PySCF 2.15.1, in SMD water unless another continuum is named, on B3LYP-D4's structures, which a learned potential proposed, and with B3LYP-D4's vibrations. Any CCSD(T) is Psi4 1.11's DLPNO, with MP2's correction to the basis limit and ωB97M-V's solvation. The separate reactants are the cluster alone, and the etchant with its waters, each at 1 mol/L but for water, which is pure. Every method's barrier is along the path whose top is the lowest found by ωB97M-V, though it may start from a minimum beside that path, and every method's highest free energy is on that same path, which needn't be the lowest by the other methods. These calculations missed their check against measurements. ωB97M-V's barriers are 13 kJ/mol (17%) off on average for molecules in water, and order 49 of 53 clearly different pairs rightly, but its differences are about as far off as the measured ones are large. Against films' etch rates it's 27 kJ/mol (30%) off for Si, Ge and their compounds, and 44 (54%) too low for metals' oxides. It orders only 24 of 35 clear pairs of films rightly, and wrongly makes nitride faster than silica in dilute HF, and Ge slower than Si in H₂O₂."], "members": [{"member": "Si(OH)₃–CH₃", "note": "Associative.", "ωB97M-V": 158.6, "PBE0-D3(BJ)": 163.0, "r²SCAN-D4": 145.6, "LC-ωPBE-D3(BJ)": 168.3, "CCSD(T)": 168.1, "ωB97M-V in C-PCM": 162.3}, {"member": "Si(OH)₃–C₂H₅", "note": "Associative.", "ωB97M-V": 165.7, "PBE0-D3(BJ)": 167.6, "r²SCAN-D4": 147.2, "LC-ωPBE-D3(BJ)": 174.8, "CCSD(T)": 175.0, "ωB97M-V in C-PCM": 169.7}, {"member": "Si(OH)₃–CH=CH₂", "note": "Associative.", "ωB97M-V": 129.6, "PBE0-D3(BJ)": 126.2, "r²SCAN-D4": 105.5, "LC-ωPBE-D3(BJ)": 139.5, "CCSD(T)": 136.1, "ωB97M-V in C-PCM": 131.6}, {"member": "Si(OH)₃–C≡CH", "note": "Associative. Its record lists a doubt.", "ωB97M-V": 63.9, "PBE0-D3(BJ)": 66.5, "r²SCAN-D4": 58.1, "LC-ωPBE-D3(BJ)": 80.1, "CCSD(T)": 73.3, "ωB97M-V in C-PCM": 62.5}, {"member": "Si(OH)₃–C₆H₅", "note": "Associative.", "ωB97M-V": 126.0, "PBE0-D3(BJ)": 129.3, "r²SCAN-D4": 107.5, "LC-ωPBE-D3(BJ)": 137.0, "ωB97M-V in C-PCM": 131.5}, {"member": "Si(OH)₃–CH₂OH", "note": "Associative. Its record lists a doubt.", "ωB97M-V": 143.8, "PBE0-D3(BJ)": 146.2, "r²SCAN-D4": 128.2, "LC-ωPBE-D3(BJ)": 155.9, "CCSD(T)": 148.4, "ωB97M-V in C-PCM": 145.5}, {"member": "Si(OH)₃–CH₂NH₂", "note": "Associative. Its record lists a doubt.", "ωB97M-V": 104.7, "PBE0-D3(BJ)": 114.3, "r²SCAN-D4": 109.5, "LC-ωPBE-D3(BJ)": 120.3, "CCSD(T)": 105.5, "ωB97M-V in C-PCM": 99.3}, {"member": "Si(OH)₃–CH₂F", "note": "Associative. Its record lists a doubt.", "ωB97M-V": 137.7, "PBE0-D3(BJ)": 145.3, "r²SCAN-D4": 125.4, "LC-ωPBE-D3(BJ)": 152.6, "CCSD(T)": 147.5, "ωB97M-V in C-PCM": 140.9}, {"member": "Si(OH)₃–CH₂Cl", "note": "Associative.", "ωB97M-V": 137.9, "PBE0-D3(BJ)": 135.7, "r²SCAN-D4": 121.2, "LC-ωPBE-D3(BJ)": 158.2, "CCSD(T)": 142.9, "ωB97M-V in C-PCM": 127.5}, {"member": "Si(OH)₃–CF₃", "note": "Associative.", "ωB97M-V": 66.9, "PBE0-D3(BJ)": 68.5, "r²SCAN-D4": 67.1, "LC-ωPBE-D3(BJ)": 80.6, "ωB97M-V in C-PCM": 60.8}], "agreement": {"margin": 4.0, "all methods": {"on_each_member's_sign": {"agree": 10, "disagree": 0}, "on_each_pair's_order": {"agree": 35, "disagree": 2, "too_close_to_tell": 8}}, "PBE0-D3(BJ) against ωB97M-V": {"on_each_member's_sign": {"agree": 10, "disagree": 0}, "on_each_pair's_order": {"agree": 41, "disagree": 0, "too_close_to_tell": 4}, "mean_difference": 2.78, "mean_absolute_difference_as_percent_of_the_mean_size": 3.2, "mean_absolute_difference_in_changes_between_members_as_percent_of_their_mean_size": 11.3}, "r²SCAN-D4 against ωB97M-V": {"on_each_member's_sign": {"agree": 10, "disagree": 0}, "on_each_pair's_order": {"agree": 38, "disagree": 0, "too_close_to_tell": 7}, "mean_difference": -12.0, "mean_absolute_difference_as_percent_of_the_mean_size": 10.5, "mean_absolute_difference_in_changes_between_members_as_percent_of_their_mean_size": 26.2}, "LC-ωPBE-D3(BJ) against ωB97M-V": {"on_each_member's_sign": {"agree": 10, "disagree": 0}, "on_each_pair's_order": {"agree": 40, "disagree": 0, "too_close_to_tell": 5}, "mean_difference": 13.2, "mean_absolute_difference_as_percent_of_the_mean_size": 10.7, "mean_absolute_difference_in_changes_between_members_as_percent_of_their_mean_size": 10.5}, "ωB97M-V in C-PCM against ωB97M-V": {"on_each_member's_sign": {"agree": 10, "disagree": 0}, "on_each_pair's_order": {"agree": 40, "disagree": 1, "too_close_to_tell": 4}, "mean_difference": -0.32, "mean_absolute_difference_as_percent_of_the_mean_size": 3.5, "mean_absolute_difference_in_changes_between_members_as_percent_of_their_mean_size": 15.2}, "CCSD(T) against ωB97M-V": {"on_each_member's_sign": {"agree": 8, "disagree": 0}, "on_each_pair's_order": {"agree": 26, "disagree": 0, "too_close_to_tell": 2}, "mean_difference": 6.86, "mean_absolute_difference_as_percent_of_the_mean_size": 5.3, "mean_absolute_difference_in_changes_between_members_as_percent_of_their_mean_size": 10.1}}}, {"quantity": "the path's highest free energy above the separate reactants at 25 °C, in kJ/mol", "methods_and_checks": ["Each cluster is a free molecule, whose name gives the bond that breaks after a dash, or as atoms 1 and 2 of its SMILES, and one step's rate isn't a film's etch rate. The functionals' values are def2-TZVPD single points by PySCF 2.15.1, in SMD water unless another continuum is named, on B3LYP-D4's structures, which a learned potential proposed, and with B3LYP-D4's vibrations. Any CCSD(T) is Psi4 1.11's DLPNO, with MP2's correction to the basis limit and ωB97M-V's solvation. The separate reactants are the cluster alone, and the etchant with its waters, each at 1 mol/L but for water, which is pure. Every method's barrier is along the path whose top is the lowest found by ωB97M-V, though it may start from a minimum beside that path, and every method's highest free energy is on that same path, which needn't be the lowest by the other methods. These calculations missed their check against measurements. ωB97M-V's barriers are 13 kJ/mol (17%) off on average for molecules in water, and order 49 of 53 clearly different pairs rightly, but its differences are about as far off as the measured ones are large. Against films' etch rates it's 27 kJ/mol (30%) off for Si, Ge and their compounds, and 44 (54%) too low for metals' oxides. It orders only 24 of 35 clear pairs of films rightly, and wrongly makes nitride faster than silica in dilute HF, and Ge slower than Si in H₂O₂."], "members": [{"member": "Si(OH)₃–CH₃", "ωB97M-V": 158.6, "PBE0-D3(BJ)": 163.0, "r²SCAN-D4": 145.6, "LC-ωPBE-D3(BJ)": 168.3, "CCSD(T)": 168.1, "ωB97M-V in C-PCM": 162.3}, {"member": "Si(OH)₃–C₂H₅", "ωB97M-V": 165.7, "PBE0-D3(BJ)": 167.6, "r²SCAN-D4": 147.2, "LC-ωPBE-D3(BJ)": 174.8, "CCSD(T)": 175.0, "ωB97M-V in C-PCM": 169.7}, {"member": "Si(OH)₃–CH=CH₂", "ωB97M-V": 129.6, "PBE0-D3(BJ)": 126.2, "r²SCAN-D4": 105.5, "LC-ωPBE-D3(BJ)": 139.5, "CCSD(T)": 136.1, "ωB97M-V in C-PCM": 131.6}, {"member": "Si(OH)₃–C≡CH", "ωB97M-V": 63.9, "PBE0-D3(BJ)": 66.5, "r²SCAN-D4": 58.1, "LC-ωPBE-D3(BJ)": 80.1, "CCSD(T)": 73.3, "ωB97M-V in C-PCM": 62.5}, {"member": "Si(OH)₃–C₆H₅", "ωB97M-V": 126.0, "PBE0-D3(BJ)": 129.3, "r²SCAN-D4": 107.5, "LC-ωPBE-D3(BJ)": 137.0, "ωB97M-V in C-PCM": 131.5}, {"member": "Si(OH)₃–CH₂OH", "ωB97M-V": 143.8, "PBE0-D3(BJ)": 146.2, "r²SCAN-D4": 128.2, "LC-ωPBE-D3(BJ)": 155.9, "CCSD(T)": 148.4, "ωB97M-V in C-PCM": 145.5}, {"member": "Si(OH)₃–CH₂NH₂", "ωB97M-V": 96.1, "PBE0-D3(BJ)": 95.2, "r²SCAN-D4": 82.1, "LC-ωPBE-D3(BJ)": 111.2, "CCSD(T)": 102.0, "ωB97M-V in C-PCM": 90.2}, {"member": "Si(OH)₃–CH₂F", "ωB97M-V": 137.7, "PBE0-D3(BJ)": 145.3, "r²SCAN-D4": 125.4, "LC-ωPBE-D3(BJ)": 152.6, "CCSD(T)": 147.5, "ωB97M-V in C-PCM": 140.9}, {"member": "Si(OH)₃–CH₂Cl", "ωB97M-V": 137.9, "PBE0-D3(BJ)": 135.7, "r²SCAN-D4": 121.2, "LC-ωPBE-D3(BJ)": 158.2, "CCSD(T)": 142.9, "ωB97M-V in C-PCM": 127.5}, {"member": "Si(OH)₃–CF₃", "ωB97M-V": 61.5, "PBE0-D3(BJ)": 68.5, "r²SCAN-D4": 55.6, "LC-ωPBE-D3(BJ)": 80.6, "ωB97M-V in C-PCM": 56.1}], "agreement": {"margin": 4.0, "all methods": {"on_each_member's_sign": {"agree": 10, "disagree": 0}, "on_each_pair's_order": {"agree": 37, "disagree": 2, "too_close_to_tell": 6}}, "PBE0-D3(BJ) against ωB97M-V": {"on_each_member's_sign": {"agree": 10, "disagree": 0}, "on_each_pair's_order": {"agree": 41, "disagree": 0, "too_close_to_tell": 4}, "mean_difference": 2.27, "mean_absolute_difference_as_percent_of_the_mean_size": 2.9, "mean_absolute_difference_in_changes_between_members_as_percent_of_their_mean_size": 10.3}, "r²SCAN-D4 against ωB97M-V": {"on_each_member's_sign": {"agree": 10, "disagree": 0}, "on_each_pair's_order": {"agree": 40, "disagree": 0, "too_close_to_tell": 5}, "mean_difference": -14.4, "mean_absolute_difference_as_percent_of_the_mean_size": 11.8, "mean_absolute_difference_in_changes_between_members_as_percent_of_their_mean_size": 15.8}, "LC-ωPBE-D3(BJ) against ωB97M-V": {"on_each_member's_sign": {"agree": 10, "disagree": 0}, "on_each_pair's_order": {"agree": 40, "disagree": 0, "too_close_to_tell": 5}, "mean_difference": 13.7, "mean_absolute_difference_as_percent_of_the_mean_size": 11.3, "mean_absolute_difference_in_changes_between_members_as_percent_of_their_mean_size": 11.3}, "ωB97M-V in C-PCM against ωB97M-V": {"on_each_member's_sign": {"agree": 10, "disagree": 0}, "on_each_pair's_order": {"agree": 40, "disagree": 1, "too_close_to_tell": 4}, "mean_difference": -0.3, "mean_absolute_difference_as_percent_of_the_mean_size": 3.5, "mean_absolute_difference_in_changes_between_members_as_percent_of_their_mean_size": 14.4}, "CCSD(T) against ωB97M-V": {"on_each_member's_sign": {"agree": 8, "disagree": 0}, "on_each_pair's_order": {"agree": 26, "disagree": 0, "too_close_to_tell": 2}, "mean_difference": 7.5, "mean_absolute_difference_as_percent_of_the_mean_size": 5.8, "mean_absolute_difference_in_changes_between_members_as_percent_of_their_mean_size": 6.8}}}]}